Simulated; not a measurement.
{"formula": "CrSnSe3", "space_group": "R-3", "property": "effective masses", "method": {"name": "r²SCAN+rVV10 without spin–orbit coupling or phonons, as the bare bands' conductivity masses, averaged over each edge's carriers at 300 K", "program": "The DFT code and BoltzTraP2 26.3.1", "known_error": "We have no test on magnets, whose masses depend strongly on the functional."}, "notes": ["A carrier's mass is the harmonic mean over directions.", "The distance to the next band is the least at one k-point, among the states within 0.1 eV of the edge.", "A density-of-states mass is that of one band with both spins which would hold as many carriers.", "The moments are held in their order, which a real crystal may have lost at 300 K. Another order, even of nearly the same energy, can halve or double a heavy mass.", "Coordinates of k are in the reciprocal axes of the conventional cell.", "The remaining notes are on the crystal's structure and ground state.", "Without a U, the gap in r²SCAN+rVV10 of a compound with moments on an open d shell can be several times too narrow.", "r²SCAN+rVV10 can choose the wrong magnetic order, or give one to a crystal that really has none."], "caution": "Some of these results are doubtful; see the notes after them.", "values": {"electron_mass_mₑ": 0.55, "electron_masses_by_direction_mₑ": {"in the ab plane": 0.5, "along c": 0.72}, "electron_density_of_states_mass_mₑ": 1.1, "effective_density_of_conduction_states_at_300_K_per_cm3": 2.9e+19, "conduction_bottom_at": "near k = (0.18, 0.23, 1.2)", "distance_to_the_next_conduction_band_of_its_spin_eV": 0.71, "distance_to_the_conduction_bottom_of_the_other_spin_eV": 0.19, "hole_mass_mₑ": 1.1, "hole_masses_by_direction_mₑ": {"in the ab plane": 1.5, "along c": 0.79}, "hole_density_of_states_mass_mₑ": 0.8, "effective_density_of_valence_states_at_300_K_per_cm3": 1.8e+19, "valence_top_at": "Γ", "distance_to_the_next_valence_band_of_its_spin_eV": 0.43, "distance_to_the_valence_top_of_the_other_spin_eV": 0.2}, "structure": {"cell": {"a": 6.547, "c": 19.295}, "sites": [["Cr", "6c", 0, 0, 0.1656], ["Sn", "6c", 0, 0, 0.4301], ["Se", "18f", 0.0039, 0.3922, 0.4165]], "relaxed_in": "r²SCAN+rVV10", "starting_structure": "a guess, made by putting other elements into a structure that a learned potential had relaxed, and scaling its cell"}, "ground_state": {"method": "r²SCAN+rVV10", "program": "dft", "energy_above_hull_meV_per_atom": 108, "magnetic_order": "ferromagnetic"}, "notes_on_the_results": {"notes": ["The gap of these bands, 0.49 eV, is well under HSE06's, 0.90, but HSE06 can overstate the gaps of such compounds, so either may be the nearer.", "The real crystal may be a metal, without these band edges.", "The remaining notes are on the crystal's structure and ground state.", "The gap depends on the magnetic order: on the k-points of the final runs in r²SCAN+rVV10, an order with opposed spins at +6.7 meV per Cr has a gap about 0.3 eV wider than the given order's."]}, "run_times": {"this_property": ["r²SCAN+rVV10 single point with band energies, 6 runs (10 atoms, 196 k-points, spin-polarised): from 11 s (bands at 1 k-point) to 38 s (bands at 320 k-points) on 16 vCPUs (AMD EPYC), summing to 2.7 min.", "BoltzTraP2, band interpolation and Boltzmann transport (10 atoms, 4 bands, 537 irreducible k-points): 5 s on 4 vCPUs (AMD EPYC).", "Together these used 44 vCPU-minutes."]}}